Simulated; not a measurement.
{"formula": "GeSbTe3", "space_group": "R-3", "property": "phonon spectrum", "method": {"name": "harmonic phonons by finite displacements in r²SCAN+rVV10", "program": "The DFT code for the forces and phonopy 4.13 for the interpolation, with our own scripts for the force constants and sums", "known_error": "In our tests of r²SCAN on insulators without moments, the highest optical frequency at Γ, without any longitudinal shift, was typically 1.3% from the measured one (91 crystals) and the entropy at 298 K 1.2% (62), with nine in ten within about 6 and 4%, but one soft polar mode was 30% too low."}, "notes": ["The force constants are from frozen waves at 4 distinct wavevectors, on a superlattice that is at least 14 Å across.", "The LO–TO splitting is from Born charges and ε∞ found by perturbation theory with r²SCAN.", "The sums over the modes are given whether or not the crystal survives to each temperature, and leave out anharmonicity and thermal expansion.", "An instability between the calculated wavevectors could be missed, as could a weak one to a uniform strain.", "The Debye temperature is that of a Debye spectrum with the same mean frequency, and can lie far from the usual one, which rests on the sound waves.", "The dispersion's lines are in the reciprocal axes of the conventional cell, and run from Γ up to the wave that doubles the primitive cell. A point with * is interpolated, which is least sure for the lowest branches, and can make a real mode imaginary. At ζ = 0 the longitudinal modes have their shift for that direction.", "Wavevectors q are in the reciprocal axes of the conventional cell.", "The values leave out spin–orbit coupling.", "The remaining notes are on the crystal's structure and ground state.", "The ground state's two gaps alone don't show whether spin–orbit coupling has inverted the bands.", "Without spin–orbit coupling, a narrow gap in r²SCAN+rVV10 of a compound of Sb, Te, Hg or Tl can be too wide as well as too narrow.", "With spin–orbit coupling a gap in r²SCAN+rVV10 is usually too narrow, unless the bands are inverted, so it needn't be nearer the real one than the gap without."], "structure": {"cell": {"a": 7.268, "c": 21.449}, "sites": [["Ge", "6c", 0, 0, 0.056], ["Sb", "6c", 0, 0, 0.3337], ["Te", "18f", 0.0023, 0.342, 0.9079]], "relaxed_in": "r²SCAN+rVV10", "starting_structure": "a guess, made by putting other elements into another crystal's structure, and relaxing or resizing it with learned potentials"}, "values": {"has_imaginary_modes": false, "highest_frequency_cm-1": 290, "optical_frequencies_at_gamma_cm-1": [39, 63, 65, 65, 67, 67, 68, 74, 74, 83, 83, 87, 97, 97, 102, 102, 106, 111, 111, 129, 137, 176, 218, 218, 222, 222, 290], "frequencies_at_zone_boundary_cm-1": {"q = (0, 0, 3/2)": [19, 19, 33, 35, 61, 62, 62, 62, 63, 63, 72, 72, 90, 90, 90, 99, 99, 102, 103, 103, 104, 104, 130, 141, 178, 218, 218, 223, 223, 290], "q = (1/2, 0, 1/2)": [31, 33, 43, 44, 46, 49, 56, 59, 64, 68, 76, 77, 86, 91, 94, 97, 97, 101, 105, 112, 115, 123, 125, 136, 167, 220, 224, 224, 228, 289], "q = (0, 1/2, 1)": [32, 36, 44, 47, 49, 51, 55, 57, 62, 62, 75, 81, 84, 91, 95, 96, 97, 100, 106, 111, 117, 124, 127, 131, 167, 220, 222, 224, 228, 289]}, "dispersion_cm-1": {"(ζ, 0, 0)": {"ζ = 0": [0, 0, 0, 39, 63, 65, 67, 67, 68, 68, 74, 74, 83, 87, 96, 97, 97, 102, 106, 111, 111, 128, 129, 137, 176, 218, 218, 222, 229, 290], "ζ = 3/4*": [19, 31, 38, 40, 54, 57, 59, 61, 64, 69, 73, 75, 89, 90, 94, 96, 97, 101, 102, 106, 115, 121, 130, 137, 169, 219, 221, 224, 226, 290], "ζ = 3/2": [32, 36, 44, 47, 49, 51, 55, 57, 62, 62, 75, 81, 84, 91, 95, 96, 97, 100, 106, 111, 117, 124, 127, 131, 167, 220, 222, 224, 228, 289]}, "(ζ, ζ, 0)": {"ζ = 0": [0, 0, 0, 39, 63, 65, 67, 67, 68, 68, 74, 74, 83, 87, 96, 97, 97, 102, 106, 111, 111, 128, 129, 137, 176, 218, 218, 222, 229, 290], "ζ = 1/3*": [33, 37, 40, 47, 49, 50, 57, 61, 66, 70, 73, 74, 83, 87, 94, 97, 99, 101, 102, 106, 121, 125, 125, 132, 169, 221, 222, 227, 227, 289], "ζ = 1/2": [32, 36, 44, 47, 49, 51, 55, 57, 62, 62, 75, 81, 84, 91, 95, 96, 97, 100, 106, 111, 117, 124, 127, 131, 167, 220, 222, 224, 228, 289]}, "(0, 0, ζ)": {"ζ = 0": [0, 0, 0, 39, 64, 65, 65, 67, 67, 68, 74, 74, 83, 83, 87, 97, 97, 102, 102, 106, 111, 111, 129, 140, 177, 218, 218, 222, 222, 290], "ζ = 3/4*": [14, 14, 21, 38, 62, 62, 62, 66, 67, 67, 72, 72, 87, 87, 88, 97, 97, 103, 103, 104, 108, 108, 130, 141, 177, 218, 218, 222, 222, 290], "ζ = 3/2": [19, 19, 33, 35, 61, 62, 62, 62, 63, 63, 72, 72, 90, 90, 90, 99, 99, 102, 103, 103, 104, 104, 130, 141, 178, 218, 218, 223, 223, 290]}}, "density_of_states": {"bin_width_cm-1": 20, "percent_of_modes": [1, 9, 14, 16, 18, 12, 10, 0, 3, 0, 3, 11, 0, 0, 3]}, "mean_frequency_cm-1": 109, "mean_frequency_by_element_cm-1": {"Ge": 183, "Sb": 90, "Te": 91}, "debye_temperature_of_the_mean_frequency_K": 209, "widest_gap_cm-1": 60, "branch_groups": [{"branches": 24, "range_cm-1": [0, 141], "kinetic_energy_percent": {"Te": 69, "Sb": 24}}, {"branches": 1, "range_cm-1": [167, 178], "kinetic_energy_percent": {"Te": 49, "Ge": 37, "Sb": 14}}, {"branches": 4, "range_cm-1": [218, 229], "kinetic_energy_percent": {"Ge": 72, "Te": 25}}, {"branches": 1, "range_cm-1": [289, 290], "kinetic_energy_percent": {"Ge": 97}}], "zero_point_energy_meV_per_atom": 20.3, "vibrational_free_energy_meV_per_atom": {"50 K": 19, "100 K": 10, "200 K": -20, "298 K": -62, "600 K": -235, "1000 K": -524}, "vibrational_entropy_J_per_K_mol_atoms": {"50 K": 9.4, "100 K": 21.1, "200 K": 36.3, "298 K": 45.8, "600 K": 62.9, "1000 K": 75.6}, "isochoric_heat_capacity_J_per_K_mol_atoms": {"50 K": 13.4, "100 K": 19.9, "200 K": 23.4, "298 K": 24.2, "600 K": 24.8, "1000 K": 24.9}, "isochoric_specific_heat_at_298_K_J_per_g_K": 0.21, "mean_on_site_force_constant_N_per_m": {"Ge": 174, "Sb": 69, "Te": 78}, "rms_displacement_along_one_axis_at_298_K_Å": {"Ge": 0.132, "Sb": 0.146, "Te": 0.139}, "rms_displacement_along_one_axis_at_0_K_Å": {"Ge": 0.045, "Sb": 0.045, "Te": 0.044}, "rms_displacement_by_axis_at_298_K_Å": {"Ge": {"c": 0.152, "perpendicular to c": 0.121}, "Sb": {"c": 0.175, "perpendicular to c": 0.128}, "Te": {"c": 0.154, "perpendicular to c": 0.13}}}, "ground_state": {"method": "r²SCAN+rVV10", "program": "dft", "energy_above_hull_meV_per_atom": 0, "magnetic_order": "none"}, "notes_on_the_results": {"notes": ["The optical frequencies at Γ are without the shift of the longitudinal modes, which takes none above the highest.", "The zone's boundary is listed only where a wave doubles the cell. The softest mode there has 59% of its kinetic energy on Te, 28% on Sb and 13% on Ge, and moves the atoms mostly perpendicular to c. Sb moves furthest.", "The remaining notes are on the crystal's structure and ground state.", "An estimate puts this formula's other structure higher. It rests on a stored DFT result in the DFT code's r²SCAN+D4, shifted by a fit to the scale of the DFT code's r²SCAN+rVV10. Only the shift depends on a structure that a learned potential relaxed."]}, "run_times": {"this_property": ["r²SCAN+rVV10 single point, 48 runs: from 16 s (10 atoms, 200 k-points) to 98 s (20 atoms, 100 k-points) on 16 vCPUs (AMD EPYC), summing to 40 min.", "r²SCAN DFPT permittivity and Born charges with their ground state (10 atoms, 5×5×5 k-mesh, further k-points of its own for the field's response): 2.1 min on 16 vCPUs (AMD EPYC).", "phonopy, phonon spectrum and thermal properties from given force constants (10 atoms): 4 s on 4 vCPUs (AMD EPYC).", "phonopy, phonon density of states from given force constants (10 atoms): 2 s on 4 vCPUs (AMD EPYC).", "phonopy, phonon dispersion from given force constants (10 atoms): 2 s on 4 vCPUs (AMD EPYC).", "Together these used 11 vCPU-hours."]}}